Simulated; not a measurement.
{"formula": "Pt3In2Ge", "space_group": "Cmcm", "property": "plasma frequency and Fermi velocity", "method": {"name": "r²SCAN", "program": "The DFT code and BoltzTraP2 26.3.1", "known_error": "In our tests on 28 metals, its plasma frequencies missed the measured ones by 13% in the median and were mostly too high, most of all in the magnets Fe and FeSn, at 1.7 and 2.6 times the measured."}, "notes": ["BoltzTraP2 interpolated the bands from 1096 irreducible k-points. The sums over the Fermi surface are at 300 K, without spin–orbit coupling. The plasma frequency is Drude's, unscreened. All electrons are taken to have one mean free path λ, which isn't calculated. Correlations that make electrons heavier are left out."], "values": {"plasma_frequency_eV": 5.5, "rms_fermi_velocity_1e5_m_per_s": 8.31, "resistivity_times_mean_free_path_1e-16_ohm_m2": 14.5, "lowest_plasma_frequency_eV": 4.65, "highest_plasma_frequency_eV": 6.28, "resistivity_times_mean_free_path_along_best_axis_1e-16_ohm_m2": 11.0, "resistivity_times_mean_free_path_along_worst_axis_1e-16_ohm_m2": 20.1}, "structure": {"cell": {"a": 11.895, "b": 6.904, "c": 5.531}, "sites": [["Pt", "4a", 0, 0, 0], ["Pt", "8e", 0.3613, 0, 0], ["In", "8g", 0.1803, 0.1588, 0.25], ["Ge", "4c", 0, 0.6932, 0.25]], "relaxed_in": "r²SCAN", "starting_structure": "a guess, made by putting other elements into another crystal's structure, and relaxing or resizing it with learned potentials"}, "ground_state": {"method": "r²SCAN", "program": "dft", "energy_above_hull_meV_per_atom": 0, "magnetic_order": "none"}, "notes_on_the_results": {"notes": ["The plasma frequency is 6.28 eV along b, 5.44 along a and 4.65 along c, with a root mean square of 5.50. On their own k-mesh, these sums have 0.32 states per eV and atom at the Fermi level.", "The resistivity times λ is 11.0 × 10⁻¹⁶ Ω m² along b, 15.1 along a and 20.1 along c, with a harmonic mean of 14.5."]}, "run_times": {"this_property": ["r²SCAN single point with band energies, 7 runs (12 atoms, 192 k-points): from 6 s (bands at 64 k-points) to 52 s (bands at 1,096 k-points) on 16 vCPUs (AMD EPYC), summing to 2.7 min.", "BoltzTraP2, band interpolation and Boltzmann transport, 4 runs (12 atoms, 6 bands): from 8 s (64 irreducible k-points) to 11 s (1,096 irreducible k-points) on 4 vCPUs, summing to 39 s.", "Together these used 46 vCPU-minutes."]}}